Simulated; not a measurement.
{"material": "P-3m1 Ag₂F(01-11) on F-43m InSb(110)", "family": "metals on semiconductors and insulators", "design": {"substrate": "InSb", "film": "Ag2F", "fit": 1}, "method": "One abrupt interface between two stoichiometric slabs in vacuum, at 0 K, with the film strained to the substrate. Indices are on the axes of each space group's standard setting. Each crystal was relaxed beforehand in r²SCAN+rVV10 in VASP. The learned potential PET-MAD ranked its faces and endings, and with D3 chose the arrangement, and but for magnetic metals and some other magnets set the film's thinning and inner displacements and each slab's far face, which DFT holds as they are. r²SCAN+rVV10 in our DFT code (PAW, 480 eV, dipole correction) relaxed up to 6 Å on each side of the interface, and the same atoms of each slab alone, for up to three pairs of endings. The values are those of the pair with the highest work of separation less the cost of its two cuts, which is the potential's less what the bare slabs gain in DFT. Band edges are those of the unstrained bulk crystals in HSE06, plus any spin–orbit shift from r²SCAN in VASP, lined up by the atoms' potentials in each slab's middle, and followed to the interface along any field there.", "check_against_measurements": {"summary": "The barriers were compared with published measurements on 249 pairs, whatever face was measured and with a pair's two barriers related by its measured gap, and were 0.45 eV off for electrons and 0.53 for holes (root mean square), with the largest misses on wide gaps. Their differences between two substrates under one metal beat predicting none, though for electrons only narrowly without the gaps of over 5 eV, but those between two metals on one substrate didn't: they were 0.44 eV off against 0.38, though 70% of those measured at 0.2 eV or more had the right sign. The works were compared with those of 62 pairs, mostly from liquid drops on ceramics or glass and then raised by 28% (the median by which the solid metals' calculated surface energies exceed their liquids' measured surface tensions), and were 0.76 J/m² too high on average, most of all on nitrides, SiC and diamond, and their differences were worse than predicting none (1.04 against 0.54 J/m²). The dipole is unchecked. Where two metals' barriers were calculated to differ by 0.65 eV or more, the measured difference was typically a third of that, so a ranking of metals is the calculation's, and may not hold in real contacts. The 25 electron barriers that were calculated at 0.6 eV or less, with 1.5 eV or more for holes, were 0.5 eV too low on average. About a fifth of the library was added after this comparison: most of its magnets, ordered alloys and semimetals, every crystal of over 24 atoms, and those with Pr, Nd or a noble gas. Eleven electron barriers with those metals, seven of them Cr's, were then 0.77 eV off, or 0.43 without Cr on BN, which was 2.2 eV too low. Three more were stopped unfinished.", "properties": {"electron barrier": {"bar": "missed, with an error in a change of substrate of 0.63 eV, against a bar of 0.40 and 1.31 for predicting no change", "least_change_taken_as_resolved": "0.65 eV"}, "hole barrier": {"bar": "missed, with an error in a change of substrate of 0.80 eV, against a bar of 0.40 and 1.71 for predicting no change", "least_change_taken_as_resolved": "0.8 eV"}}, "failed": {"a barrier's change between two metals on one substrate": "an error of 0.44 eV, against a bar of 0.40 and 0.38 for predicting no change", "work of separation": "an error in a change of 1.04 J/m², against a bar of 0.45 and 0.54 for predicting no change"}}, "known_limit": "Against measurements of liquid metals on crystals with a gap, this method's works of separation did worse than predicting no change. They are those of ideal, clean faces, and can be many times the measured ones, above all on diamond, SiC and nitrides. Our DFT code often warns that a k-mesh, which is shifted off Γ, lacks the crystal's symmetry. For 107 bulk crystals with that warning, the HSE06 gaps were within 0.1 eV of VASP's. Its effect on the slabs is untested.", "warnings": ["Nothing tests how far the two crystals would react in time, or whether this interface could be grown. Other faces, endings or oxygen contents can give very different values."], "caution": "Some of these results are doubtful; see the notes after them.", "substrate": {"formula": "InSb", "space_group": "F-43m", "lattice_lengths_A": [6.528, 6.528, 6.528], "face": "(110)", "cells_in_the_ending": 1, "outer_planes_before_relaxing": "InSb, InSb at 2.3 Å", "on_the_relaxed_bare_face": "each element's outermost atom lies at a depth of 0.0 Å for Sb and 0.8 Å for In", "hse06_gap_eV": 0.09, "r2scan_rvv10_gap_without_spin_orbit_coupling_eV": 0.09, "spin_orbit_coupling_included": true, "bare_ionisation_energy_eV": 4.59, "bare_electron_affinity_eV": 4.5}, "film": {"formula": "Ag2F", "space_group": "P-3m1", "lattice_lengths_A": [2.97, 2.97, 5.714], "face": "(01-11)", "cells_in_the_ending": 1, "outer_planes_before_relaxing": "Ag₂F, Ag₂F at 2.4 Å", "on_the_relaxed_bare_face": "each element's outermost atom lies at a depth of 0.0 Å for F and 0.0 Å for Ag", "note": "The lattice lengths are the unstrained crystal's, and the bare levels the strained film's.", "bare_work_function_eV": 4.71}, "fit": "3 cells of Ag₂F(01-11) on 2 of InSb(110), with [1-101] along [1-1-2], in 60.3 Å² and 85 atoms; the film is strained by +4.2% and +3.6% in the plane and −4.4% along its normal", "values": {"electron_barrier_eV": -0.36, "hole_barrier_eV": 0.45, "work_of_separation_J_per_m2": 1.25, "shortest_distance_across_A": 2.12, "interface_dipole_eV": 0.56}, "standard_errors": {"electron_barrier_eV": 0.36, "hole_barrier_eV": 0.36, "interface_dipole_eV": 0.36}, "definitions": {"electron_barrier_eV": "The substrate's conduction edge less the Fermi level.", "hole_barrier_eV": "The Fermi level less the substrate's valence edge.", "work_of_separation_J_per_m2": "The energy to part the interface into two relaxed slabs, with the film still strained.", "shortest_distance_across_A": "The shortest distance between an atom of the substrate and one of the film.", "interface_dipole_eV": "How far joining raises the film's levels against the substrate's, from where a common vacuum level puts them.", "standard_errors": "Rough allowances for tied endings, a field in a slab, charge in r²SCAN's bands or a semimetal's gap on the k-mesh. They aren't statistical, and leave out the method's own error."}, "search": ["the learned potential PET-MAD, with D3's dispersion, relaxed 32 placings, and has a work of separation of 1.29 J/m² for this one", "InSb ends, before relaxing and in one cell of its face, in InSb, InSb at 2.3 Å", "Ag₂F ends, before relaxing and in one cell of its face, in Ag₂F, Ag₂F at 2.4 Å"], "other_endings": [], "bonding": "shortest distance across 2.12 Å (F–In, the film's atom first); contacts within 1.17 times their covalent radii and 0.7 Å of both atoms' shortest: F–In 5.0 per nm² at 2.12–2.16 Å, Ag–Sb 10.0 per nm² at 2.72–3.25 Å", "structure": {"cell_A": [[4.616, 6.528, 0.0], [-4.616, 6.528, 0.0], [0.0, 0.0, 46.08]], "symbols": "In Sb In Sb In Sb In Sb In Sb In Sb In Sb In Sb In Sb In Sb In Sb In Sb In Sb In Sb In Sb In Sb In Sb In Sb In Sb In Sb Ag F Ag Ag F Ag Ag F Ag Ag F Ag Ag F Ag Ag F Ag Ag F Ag Ag F Ag Ag F Ag Ag F Ag Ag F Ag Ag F Ag Ag F Ag Ag F Ag Ag F Ag", "substrate_atoms": 40, "positions_from_the_learned_potential_A": [[2.3, 3.73, 7.66], [0.0, 5.1, 6.84], [0.01, 13.0, 9.34], [-2.3, 8.11, 9.44], [2.31, 3.26, 11.71], [0.0, 4.9, 11.71], [0.0, 0.0, 14.02], [-2.31, 8.16, 14.02], [-2.31, 9.79, 16.33], [0.0, 4.9, 16.33], [0.0, 0.0, 18.63], [-2.31, 8.16, 18.63], [2.31, 3.26, 20.94], [0.0, 4.9, 20.94], [0.0, 0.0, 23.25], [-2.31, 8.16, 23.25], [-2.26, 9.82, 25.52], [-0.01, 4.78, 25.47], [0.02, 0.26, 27.75], [-2.1, 8.22, 27.86], [-2.31, 3.73, 7.66], [0.0, 11.63, 6.84], [0.01, 6.47, 9.34], [2.31, 8.11, 9.44], [-2.31, 3.26, 11.71], [0.0, 11.42, 11.71], [0.0, 6.53, 14.02], [2.31, 8.16, 14.02], [-2.31, 3.26, 16.33], [0.0, 11.42, 16.33], [0.0, 6.53, 18.63], [2.31, 8.16, 18.63], [-2.31, 3.26, 20.94], [0.0, 11.42, 20.94], [0.0, 6.53, 23.25], [2.31, 8.16, 23.25], [2.24, 9.81, 25.53], [-0.0, 11.49, 25.59], [0.03, 6.25, 27.8], [2.16, 8.24, 27.89], [1.64, 5.62, 39.18], [0.09, 3.64, 39.24], [-2.98, 8.1, 39.03], [0.1, 4.5, 36.97], [1.63, 2.54, 36.85], [0.09, 0.45, 36.77], [1.64, 3.37, 34.71], [0.1, 1.32, 34.62], [-2.98, 5.8, 34.53], [0.09, 2.28, 32.54], [-2.99, 6.54, 32.21], [1.6, 4.68, 32.28], [-2.99, 7.76, 30.36], [-1.28, 5.3, 29.22], [0.1, 3.54, 30.1], [0.1, 12.15, 39.18], [-1.45, 10.17, 39.24], [0.1, 8.1, 39.03], [3.17, 4.5, 36.97], [0.09, 9.07, 36.85], [-1.44, 6.98, 36.77], [0.1, 9.9, 34.71], [-1.44, 7.84, 34.62], [0.1, 5.8, 34.53], [-1.43, 8.86, 32.5], [0.1, 6.57, 32.04], [0.09, 11.17, 32.2], [0.09, 7.99, 30.2], [1.43, 5.21, 29.08], [-1.54, 10.2, 29.97], [-1.44, 5.62, 39.18], [1.63, 10.17, 39.24], [3.18, 8.1, 39.03], [-2.98, 4.5, 36.97], [-1.45, 2.54, 36.85], [1.63, 6.98, 36.77], [-1.44, 3.37, 34.71], [1.64, 7.84, 34.62], [3.18, 5.8, 34.53], [1.61, 8.85, 32.5], [3.19, 6.53, 32.21], [-1.42, 4.68, 32.28], [3.17, 7.77, 30.37], [0.07, 12.01, 29.43], [1.72, 10.21, 29.98]], "relaxed_positions_A": [[2.3, 3.73, 7.66], [0.0, 5.1, 6.84], [0.01, 13.0, 9.34], [-2.3, 8.11, 9.44], [2.31, 3.26, 11.71], [0.0, 4.9, 11.71], [0.0, 0.0, 14.02], [-2.31, 8.16, 14.02], [-2.31, 9.79, 16.33], [0.0, 4.9, 16.33], [0.0, 0.0, 18.63], [-2.31, 8.16, 18.63], [2.31, 3.26, 20.94], [0.0, 4.9, 20.94], [0.0, 0.0, 23.25], [-2.31, 8.16, 23.25], [-2.26, 9.81, 25.53], [-0.0, 4.79, 25.46], [0.03, 0.28, 27.72], [-2.11, 8.23, 27.87], [-2.31, 3.73, 7.66], [0.0, 11.63, 6.84], [0.01, 6.47, 9.34], [2.31, 8.11, 9.44], [-2.31, 3.26, 11.71], [0.0, 11.42, 11.71], [0.0, 6.53, 14.02], [2.31, 8.16, 14.02], [-2.31, 3.26, 16.33], [0.0, 11.42, 16.33], [0.0, 6.53, 18.63], [2.31, 8.16, 18.63], [-2.31, 3.26, 20.94], [0.0, 11.42, 20.94], [0.0, 6.53, 23.25], [2.31, 8.16, 23.25], [2.25, 9.8, 25.54], [-0.0, 11.48, 25.58], [0.04, 6.29, 27.78], [2.16, 8.24, 27.9], [1.63, 5.63, 39.22], [0.08, 3.65, 39.28], [-2.98, 8.1, 39.08], [0.09, 4.51, 37.02], [1.62, 2.55, 36.89], [0.09, 0.46, 36.81], [1.63, 3.38, 34.76], [0.09, 1.33, 34.66], [-2.98, 5.81, 34.57], [0.09, 2.33, 32.58], [-2.97, 6.54, 32.21], [1.61, 4.7, 32.34], [-3.03, 7.86, 30.4], [-1.29, 5.32, 29.18], [0.1, 3.65, 30.15], [0.09, 12.16, 39.22], [-1.46, 10.18, 39.28], [0.1, 8.1, 39.08], [3.17, 4.51, 37.02], [0.08, 9.08, 36.89], [-1.45, 6.98, 36.81], [0.09, 9.91, 34.76], [-1.45, 7.85, 34.66], [0.09, 5.81, 34.57], [-1.44, 8.86, 32.54], [0.1, 6.56, 32.02], [0.09, 11.17, 32.26], [0.09, 8.03, 30.26], [1.44, 5.24, 29.05], [-1.54, 10.23, 30.01], [-1.44, 5.63, 39.22], [1.62, 10.18, 39.28], [3.17, 8.1, 39.08], [-2.99, 4.51, 37.02], [-1.45, 2.55, 36.89], [1.63, 6.98, 36.81], [-1.45, 3.38, 34.76], [1.63, 7.85, 34.66], [3.17, 5.81, 34.57], [1.62, 8.87, 32.54], [3.15, 6.54, 32.2], [-1.43, 4.7, 32.34], [3.22, 7.88, 30.39], [0.06, 12.02, 29.39], [1.7, 10.24, 30.02]], "largest_force_eV_per_A": 0.02}, "notes_on_the_results": {"warnings": ["r²SCAN inverts InSb's bands, at least with spin–orbit coupling, so its shifts are those of its p and s levels at Γ, which were told apart once beforehand. Its edges are less sure for that.", "The Fermi level has reached r²SCAN's own conduction band, whose carriers hold it back, so the barriers are less sure. The edges are read just behind the relaxed atoms.", "A negative barrier's size isn't reliable, since the edges were corrected after the charge had settled, and the k-mesh misses the band's extremum. It means that there is little or no barrier, and that the other is about the gap.", "The joined cell has rearranged, moving an atom of F in Ag₂F by 1.2 Å, and another search could end elsewhere.", "The crystals have begun to react or mix, and the values include that. These atoms have lost at least half of their shortest bonds to their own crystal, and are bonded to the other: 2 F of Ag₂F (from Ag to In) and 1 Ag of Ag₂F (from F to In)."]}, "run_times": ["structure search with the learned potential PET-MAD and D3 (85 atoms): 124 s on 16 vCPUs (AMD EPYC).", "r²SCAN+rVV10 potentials and edges of a bulk crystal in our DFT code (2 atoms): 5 s on 16 vCPUs (AMD EPYC).", "HSE06 band edges of a bulk crystal in our DFT code (2 atoms): 6 s on 16 vCPUs (AMD EPYC).", "r²SCAN+rVV10 relaxation of a slab in our DFT code, 3 runs (40 to 85 atoms): 38 to 141 s each on 16 vCPUs (AMD EPYC).", "r²SCAN+rVV10 single point of a slab in our DFT code, 3 runs (40 to 85 atoms): 42 to 178 s each on 16 vCPUs (AMD EPYC, Intel Xeon)."]}